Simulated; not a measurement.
{"material": "P6₃/mmc Lu(10-11) on F-43m NbRuSb(110)", "family": "metals on semiconductors and insulators", "design": {"substrate": "NbRuSb", "film": "Lu", "fit": 1}, "method": "One abrupt interface between two stoichiometric slabs in vacuum, at 0 K, with the film strained to the substrate. Each crystal was relaxed beforehand in r²SCAN+rVV10 in VASP. The learned potential PET-MAD ranked its faces and endings, and with D3 chose the arrangement, and but for a ferromagnet set the film's thinning and inner displacements and each slab's far face, which DFT holds as they are. r²SCAN+rVV10 in our DFT code (PAW, 480 eV, dipole correction) relaxed up to 6 Å on each side of the interface, and the same atoms of each slab alone, for up to three pairs of endings. The values are those of the pair with the highest work of separation less what its two cuts cost in the potential. Band edges are those of the unstrained bulk crystals in HSE06, plus any spin–orbit shift from r²SCAN in VASP, lined up by the atoms' potentials in each slab's middle, and followed to the interface along any field there.", "check_against_measurements": {"summary": "The barriers were compared with published measurements on 249 pairs, whatever face was measured and with a pair's two barriers related by its measured gap, and were 0.45 eV off for electrons and 0.53 for holes (root mean square), with the largest misses on wide gaps. Their differences between two substrates under one metal beat predicting none, though for electrons only narrowly without the gaps of over 5 eV, but those between two metals on one substrate didn't: they were 0.44 eV off against 0.38, though 70% of those measured at 0.2 eV or more had the right sign. The works were compared with those of 62 pairs, mostly from liquid drops on ceramics or glass and then raised by 28% (the median by which the solid metals' calculated surface energies exceed their liquids' measured surface tensions), and were 0.76 J/m² too high on average, most of all on nitrides, SiC and diamond, and their differences were worse than predicting none (1.04 against 0.54 J/m²). The dipole is unchecked. Where two metals' barriers were calculated to differ by 0.65 eV or more, the measured difference was typically a third of that, so a ranking of metals is the calculation's, and may not hold in real contacts. The 25 electron barriers that were calculated at 0.6 eV or less, with 1.5 eV or more for holes, were 0.5 eV too low on average. About a fifth of the library was added after this comparison: most of its magnets, ordered alloys and semimetals, every crystal of over 24 atoms, and those with Pr, Nd or a noble gas. Eleven electron barriers with those metals, seven of them Cr's, were then 0.77 eV off, or 0.43 without Cr on BN, which was 2.2 eV too low. Three more were stopped unfinished.", "properties": {"electron barrier": {"bar": "missed, with an error in a change of substrate of 0.63 eV, against a bar of 0.40 and 1.31 for predicting no change", "least_change_taken_as_resolved": "0.65 eV"}, "hole barrier": {"bar": "missed, with an error in a change of substrate of 0.80 eV, against a bar of 0.40 and 1.71 for predicting no change", "least_change_taken_as_resolved": "0.8 eV"}}, "failed": {"a barrier's change between two metals on one substrate": "an error of 0.44 eV, against a bar of 0.40 and 0.38 for predicting no change", "work of separation": "an error in a change of 1.04 J/m², against a bar of 0.45 and 0.54 for predicting no change"}}, "known_limit": "Against measurements of liquid metals on crystals with a gap, this method's works of separation did worse than predicting no change. They are those of ideal, clean faces, and can be many times the measured ones, above all on diamond, SiC and nitrides. Where our DFT code holds a lanthanide's 4f shell in the core, it uses pslibrary's PAW files with an added f projector. That projector was set by agreement with VASP, so a repeat in VASP isn't wholly independent. Our DFT code often warns that a k-mesh, which is shifted off Γ, lacks the crystal's symmetry. For 107 bulk crystals with that warning, the HSE06 gaps were within 0.1 eV of VASP's. Its effect on the slabs is untested.", "warnings": ["The 4f electrons of Lu are held in the core, as for a trivalent atom.", "Nothing tests whether the two crystals would react, or whether this interface could be grown. Other faces, endings or oxygen contents can give very different values."], "caution": "Some of these results are doubtful; see the notes after them.", "substrate": {"formula": "NbRuSb", "space_group": "F-43m", "lattice_lengths_A": [6.15, 6.15, 6.15], "face": "(110)", "cells_in_the_ending": 1, "outer_planes_before_relaxing": "NbRuSb, NbRuSb at 2.2 Å", "hse06_gap_eV": 0.99, "spin_orbit_coupling_included": true, "bare_ionisation_energy_eV": 4.67, "bare_electron_affinity_eV": 3.68}, "film": {"formula": "Lu", "space_group": "P6_3/mmc", "lattice_lengths_A": [3.5, 3.5, 5.46], "face": "(10-11)", "cells_in_the_ending": 1, "outer_planes_before_relaxing": "Lu, Lu at 0.4 Å, Lu at 2.7 Å", "bare_work_function_eV": 3.46}, "fit": "5 cells of Lu(10-11) on 4 of NbRuSb(110), with [4-51-3] along [1-1-1], in 107.0 Å² and 182 atoms; the film is strained by −0.6% and −1.5% in the plane and +0.9% along its normal", "values": {"electron_barrier_eV": 0.3, "hole_barrier_eV": 0.7, "work_of_separation_J_per_m2": 3.27, "shortest_distance_across_A": 2.73, "interface_dipole_eV": -0.52}, "standard_errors": {}, "definitions": {"electron_barrier_eV": "The substrate's conduction edge less the Fermi level.", "hole_barrier_eV": "The Fermi level less the substrate's valence edge.", "work_of_separation_J_per_m2": "The energy to part the interface into two relaxed slabs, with the film still strained.", "shortest_distance_across_A": "The shortest distance between an atom of the substrate and one of the film.", "interface_dipole_eV": "How far joining raises the film's levels against the substrate's, from where a common vacuum level puts them."}, "search": ["the learned potential PET-MAD, with D3's dispersion, relaxed 32 placings, and has a work of separation of 3.26 J/m² for this one", "NbRuSb ends, before relaxing and in one cell of its face, in NbRuSb, NbRuSb at 2.2 Å", "Lu ends, before relaxing and in one cell of its face, in Lu, Lu at 0.4 Å, Lu at 2.7 Å"], "other_endings": [], "bonding": "shortest distance across 2.73 Å (Lu–Ru, the film's atom first); contacts within 1.17 times their covalent radii and 0.7 Å of both atoms' shortest: Lu–Ru 7.5 per nm² at 2.73–3.45 Å, Lu–Sb 11.2 per nm² at 3.01–3.43 Å, Lu–Nb 11.2 per nm² at 3.06–3.47 Å", "structure": {"cell_A": [[8.697, 6.15, 0.0], [-8.697, 6.15, 0.0], [0.0, 0.0, 48.0]], "symbols": "Nb Ru Sb Nb Ru Sb Nb Ru Sb Nb Ru Sb Nb Ru Sb Nb Ru Sb Nb Ru Sb Nb Ru Sb Nb Ru Sb Nb Ru Sb Nb Ru Sb Nb Ru Sb Nb Ru Sb Nb Ru Sb Nb Ru Sb Nb Ru Sb Nb Ru Sb Nb Ru Sb Nb Ru Sb Nb Ru Sb Nb Ru Sb Nb Ru Sb Nb Ru Sb Nb Ru Sb Nb Ru Sb Nb Ru Sb Nb Ru Sb Nb Ru Sb Nb Ru Sb Nb Ru Sb Nb Ru Sb Nb Ru Sb Nb Ru Sb Nb Ru Sb Nb Ru Sb Nb Ru Sb Nb Ru Sb Nb Ru Sb Nb Ru Sb Nb Ru Sb Nb Ru Sb Nb Ru Sb Nb Ru Sb Nb Ru Sb Lu Lu Lu Lu Lu Lu Lu Lu Lu Lu Lu Lu Lu Lu Lu Lu Lu Lu Lu Lu Lu Lu Lu Lu Lu Lu Lu Lu Lu Lu Lu Lu Lu Lu Lu Lu Lu Lu Lu Lu Lu Lu Lu Lu Lu Lu Lu Lu Lu Lu", "substrate_atoms": 132, "positions_from_the_learned_potential_A": [[-0.0, 6.2, 6.86], [-2.17, 7.69, 6.88], [4.35, 3.19, 6.57], [-2.17, 9.21, 8.83], [0.0, 10.82, 8.89], [-2.17, 6.14, 8.95], [-4.35, 6.16, 11.09], [-2.18, 7.69, 11.09], [-0.0, 9.23, 11.04], [-2.17, 9.22, 13.24], [4.35, 4.61, 13.24], [-2.17, 6.15, 13.24], [-4.35, 6.15, 15.41], [-2.17, 7.69, 15.41], [4.35, 3.07, 15.41], [-2.17, 9.22, 17.58], [4.35, 4.61, 17.58], [-2.17, 6.15, 17.58], [-4.35, 6.15, 19.76], [-2.17, 7.69, 19.76], [-4.35, 9.22, 19.76], [-2.17, 9.22, 21.93], [4.35, 4.61, 21.93], [-2.17, 6.15, 21.93], [-4.34, 6.14, 24.1], [-2.18, 7.68, 24.1], [-4.35, 9.2, 24.08], [-2.18, 9.23, 26.26], [4.35, 4.61, 26.22], [-2.18, 6.14, 26.26], [-4.38, 6.29, 28.36], [-2.17, 7.74, 28.38], [4.37, 3.21, 28.56], [-4.35, 6.2, 6.86], [-6.52, 7.69, 6.88], [-0.0, 3.19, 6.57], [2.17, 3.06, 8.83], [4.35, 4.67, 8.89], [-6.52, 6.14, 8.95], [0.0, 0.01, 11.09], [2.17, 1.54, 11.09], [4.35, 3.08, 11.04], [2.17, 3.07, 13.24], [0.0, 4.61, 13.24], [-6.52, 6.15, 13.24], [0.0, 0.0, 15.41], [-6.52, 7.69, 15.41], [0.0, 3.07, 15.41], [2.17, 3.07, 17.58], [0.0, 4.61, 17.58], [-6.52, 6.15, 17.58], [0.0, 0.0, 19.76], [-6.52, 7.69, 19.76], [0.0, 3.07, 19.76], [2.17, 3.07, 21.93], [0.0, 4.61, 21.93], [-6.52, 6.15, 21.93], [0.0, 12.3, 24.08], [2.17, 1.54, 24.11], [-0.0, 3.06, 24.09], [2.18, 3.08, 26.27], [-0.01, 4.61, 26.23], [-6.51, 6.15, 26.24], [-0.03, 0.09, 28.28], [-6.53, 7.65, 28.44], [0.04, 3.23, 28.5], [4.35, 6.2, 6.86], [2.18, 7.69, 6.88], [-0.0, 9.34, 6.57], [2.17, 9.21, 8.83], [-4.35, 4.67, 8.89], [2.17, 6.14, 8.95], [0.0, 6.16, 11.09], [2.17, 7.69, 11.09], [-4.35, 3.08, 11.04], [2.17, 9.22, 13.24], [0.0, 10.76, 13.24], [2.17, 6.15, 13.24], [0.0, 6.15, 15.41], [2.17, 7.69, 15.41], [0.0, 9.22, 15.41], [2.17, 9.22, 17.58], [0.0, 10.76, 17.58], [2.17, 6.15, 17.58], [0.0, 6.15, 19.76], [2.17, 7.69, 19.76], [0.0, 9.22, 19.76], [2.17, 9.22, 21.93], [0.0, 10.76, 21.93], [2.17, 6.15, 21.93], [-0.01, 6.14, 24.1], [2.18, 7.69, 24.1], [-0.0, 9.2, 24.08], [2.17, 9.23, 26.27], [0.0, 10.77, 26.21], [2.17, 6.15, 26.24], [0.03, 6.28, 28.34], [2.18, 7.63, 28.46], [-0.01, 9.35, 28.52], [-0.0, 0.06, 6.86], [-2.17, 1.54, 6.88], [-4.35, 3.19, 6.57], [-2.17, 3.06, 8.83], [0.0, 4.67, 8.89], [6.52, 6.14, 8.95], [4.35, 6.16, 11.09], [-2.18, 1.54, 11.09], [-0.0, 3.08, 11.04], [-2.17, 3.07, 13.24], [-4.35, 4.61, 13.24], [6.52, 6.15, 13.24], [4.35, 6.15, 15.41], [6.52, 7.69, 15.41], [-4.35, 3.07, 15.41], [-2.17, 3.07, 17.58], [-4.35, 4.61, 17.58], [6.52, 6.15, 17.58], [4.35, 6.15, 19.76], [6.52, 7.69, 19.76], [4.35, 9.22, 19.76], [-2.17, 3.07, 21.93], [-4.35, 4.61, 21.93], [6.52, 6.15, 21.93], [4.35, 6.15, 24.09], [-2.18, 1.54, 24.1], [4.35, 9.21, 24.09], [-2.18, 3.08, 26.3], [-4.35, 4.61, 26.24], [6.52, 6.16, 26.24], [4.37, 6.23, 28.29], [6.52, 7.62, 28.52], [-4.4, 3.24, 28.51], [-0.51, 8.33, 41.43], [-0.52, 11.63, 40.98], [1.22, 9.73, 38.93], [-7.48, 6.89, 38.46], [-0.52, 11.11, 36.29], [1.22, 8.28, 35.85], [-7.44, 6.29, 33.64], [-0.51, 9.72, 33.2], [1.12, 7.71, 31.1], [1.77, 10.96, 30.36], [2.97, 8.33, 41.43], [-5.73, 5.48, 40.98], [-3.99, 3.58, 38.93], [-4.0, 6.89, 38.46], [-5.74, 4.96, 36.29], [4.7, 8.28, 35.85], [-3.99, 6.39, 33.79], [2.96, 9.61, 33.32], [4.64, 7.61, 31.01], [-3.86, 4.81, 31.04], [-2.25, 2.18, 41.43], [-2.26, 5.48, 40.98], [-0.51, 3.58, 38.93], [-0.52, 6.89, 38.46], [-2.26, 4.96, 36.29], [-0.52, 2.13, 35.85], [-0.54, 6.37, 33.78], [-2.24, 3.41, 33.4], [-0.41, 1.49, 31.02], [-0.66, 4.82, 30.98], [-3.99, 8.33, 41.43], [4.7, 5.48, 40.98], [-2.25, 9.73, 38.93], [6.44, 6.89, 38.46], [4.7, 4.96, 36.29], [-2.26, 8.28, 35.85], [6.45, 6.31, 33.67], [4.71, 3.59, 33.17], [-2.27, 7.66, 31.13], [6.56, 4.78, 30.31], [1.23, 2.18, 41.43], [1.22, 5.48, 40.98], [2.96, 3.58, 38.93], [2.96, 6.89, 38.46], [1.22, 4.96, 36.29], [2.96, 2.13, 35.85], [2.91, 6.3, 33.64], [1.24, 3.47, 33.31], [-5.65, 7.71, 31.12], [2.46, 4.8, 30.33]], "relaxed_positions_A": [[0.0, 6.2, 6.86], [-2.17, 7.69, 6.88], [4.35, 3.19, 6.57], [-2.17, 9.21, 8.83], [0.0, 10.82, 8.89], [-2.17, 6.14, 8.95], [-4.35, 6.16, 11.09], [-2.18, 7.69, 11.09], [0.0, 9.23, 11.04], [-2.17, 9.22, 13.24], [4.35, 4.61, 13.24], [-2.17, 6.15, 13.24], [-4.35, 6.15, 15.41], [-2.17, 7.69, 15.41], [4.35, 3.07, 15.41], [-2.17, 9.22, 17.58], [4.35, 4.61, 17.58], [-2.17, 6.15, 17.58], [-4.35, 6.15, 19.76], [-2.17, 7.69, 19.76], [-4.35, 9.22, 19.76], [-2.17, 9.22, 21.93], [4.35, 4.61, 21.93], [-2.17, 6.15, 21.93], [-4.35, 6.14, 24.1], [-2.18, 7.68, 24.12], [-4.35, 9.21, 24.1], [-2.18, 9.22, 26.31], [4.35, 4.61, 26.26], [-2.18, 6.13, 26.28], [-4.41, 6.27, 28.37], [-2.18, 7.66, 28.44], [4.39, 3.16, 28.59], [-4.35, 6.2, 6.86], [-6.52, 7.69, 6.88], [-0.0, 3.19, 6.57], [2.17, 3.06, 8.83], [4.35, 4.67, 8.89], [-6.52, 6.14, 8.95], [0.0, 0.01, 11.09], [2.17, 1.54, 11.09], [4.35, 3.08, 11.04], [2.17, 3.07, 13.24], [0.0, 4.61, 13.24], [-6.52, 6.15, 13.24], [0.0, 0.0, 15.41], [-6.52, 7.69, 15.41], [0.0, 3.07, 15.41], [2.17, 3.07, 17.58], [0.0, 4.61, 17.58], [-6.52, 6.15, 17.58], [0.0, 0.0, 19.76], [-6.52, 7.69, 19.76], [0.0, 3.07, 19.76], [2.17, 3.07, 21.93], [0.0, 4.61, 21.93], [-6.52, 6.15, 21.93], [0.0, 12.29, 24.1], [2.17, 1.54, 24.11], [0.0, 3.06, 24.1], [2.19, 3.08, 26.29], [-0.0, 4.62, 26.24], [-6.53, 6.14, 26.25], [-0.03, 0.15, 28.3], [-6.54, 7.67, 28.43], [0.02, 3.23, 28.51], [4.35, 6.2, 6.86], [2.18, 7.69, 6.88], [-0.0, 9.34, 6.57], [2.17, 9.21, 8.83], [-4.35, 4.67, 8.89], [2.17, 6.14, 8.95], [0.0, 6.16, 11.09], [2.17, 7.69, 11.09], [-4.35, 3.08, 11.04], [2.17, 9.22, 13.24], [0.0, 10.76, 13.24], [2.17, 6.15, 13.24], [0.0, 6.15, 15.41], [2.17, 7.69, 15.41], [0.0, 9.22, 15.41], [2.17, 9.22, 17.58], [0.0, 10.76, 17.58], [2.17, 6.15, 17.58], [0.0, 6.15, 19.76], [2.17, 7.69, 19.76], [0.0, 9.22, 19.76], [2.17, 9.22, 21.93], [0.0, 10.76, 21.93], [2.17, 6.15, 21.93], [-0.01, 6.14, 24.1], [2.17, 7.69, 24.11], [-0.01, 9.21, 24.1], [2.15, 9.23, 26.29], [-0.01, 10.76, 26.25], [2.17, 6.14, 26.25], [0.05, 6.27, 28.35], [2.18, 7.67, 28.43], [-0.06, 9.31, 28.56], [0.0, 0.06, 6.86], [-2.17, 1.54, 6.88], [-4.35, 3.19, 6.57], [-2.17, 3.06, 8.83], [0.0, 4.67, 8.89], [6.52, 6.14, 8.95], [4.35, 6.16, 11.09], [-2.18, 1.54, 11.09], [0.0, 3.08, 11.04], [-2.17, 3.07, 13.24], [-4.35, 4.61, 13.24], [6.52, 6.15, 13.24], [4.35, 6.15, 15.41], [6.52, 7.69, 15.41], [-4.35, 3.07, 15.41], [-2.17, 3.07, 17.58], [-4.35, 4.61, 17.58], [6.52, 6.15, 17.58], [4.35, 6.15, 19.76], [6.52, 7.69, 19.76], [4.35, 9.22, 19.76], [-2.17, 3.07, 21.93], [-4.35, 4.61, 21.93], [6.52, 6.15, 21.93], [4.34, 6.14, 24.1], [-2.18, 1.54, 24.11], [4.34, 9.21, 24.1], [-2.18, 3.09, 26.29], [-4.36, 4.62, 26.23], [6.52, 6.14, 26.25], [4.37, 6.29, 28.3], [6.51, 7.66, 28.49], [-4.39, 3.24, 28.52], [-0.49, 8.19, 41.56], [-0.49, 11.5, 41.12], [1.25, 9.6, 39.07], [-7.45, 6.76, 38.6], [-0.49, 10.98, 36.43], [1.25, 8.15, 35.98], [-7.4, 6.25, 33.7], [-0.5, 9.6, 33.34], [1.19, 7.7, 31.1], [1.81, 10.94, 30.28], [2.99, 8.19, 41.56], [-5.71, 5.35, 41.12], [-3.97, 3.45, 39.07], [-3.97, 6.76, 38.6], [-5.71, 4.83, 36.43], [4.73, 8.15, 35.98], [-3.96, 6.33, 33.85], [2.99, 9.56, 33.39], [4.65, 7.65, 31.02], [-3.83, 4.85, 31.06], [-2.23, 2.04, 41.56], [-2.23, 5.35, 41.12], [-0.49, 3.45, 39.07], [-0.49, 6.76, 38.6], [-2.23, 4.83, 36.43], [-0.49, 2.0, 35.98], [-0.51, 6.32, 33.84], [-2.23, 3.35, 33.48], [-0.39, 1.51, 31.03], [-0.62, 4.85, 31.02], [-3.97, 8.19, 41.56], [4.73, 5.35, 41.12], [-2.23, 9.6, 39.07], [6.47, 6.76, 38.6], [4.73, 4.83, 36.43], [-2.23, 8.15, 35.98], [6.47, 6.25, 33.73], [4.74, 3.46, 33.33], [-2.23, 7.72, 31.17], [6.53, 4.84, 30.32], [1.25, 2.04, 41.56], [1.25, 5.35, 41.12], [2.99, 3.45, 39.07], [2.99, 6.76, 38.6], [1.25, 4.83, 36.43], [2.99, 2.0, 35.98], [2.94, 6.25, 33.7], [1.25, 3.41, 33.39], [-5.65, 7.7, 31.11], [2.47, 4.8, 30.28]], "largest_force_eV_per_A": 0.076}, "notes_on_the_results": {"warnings": ["The slab of NbRuSb carries a field, by which its levels are put 0.17 eV lower at the interface than in its middle. The values are less sure for that.", "Alone, the slab of NbRuSb has states deep in its gap, as a face that isn't fully reconstructed does. Its bare levels, the dipole and the work may therefore be far from a real surface's."]}, "run_times": ["structure search with the learned potential PET-MAD and D3 (182 atoms): 170 s on 16 vCPUs (AMD EPYC).", "r²SCAN+rVV10 potentials and edges of a bulk crystal in our DFT code (3 atoms): 7 s on 16 vCPUs (Intel Xeon).", "HSE06 band edges of a bulk crystal in our DFT code (3 atoms): 9 s on 16 vCPUs (AMD EPYC).", "r²SCAN+rVV10 relaxation of a slab in our DFT code, 2 runs (50 to 182 atoms): 177 to 5,451 s each on 16 vCPUs (AMD EPYC).", "r²SCAN+rVV10 single point of a slab in our DFT code (182 atoms): 1,882 s on 60 vCPUs (AMD EPYC).", "r²SCAN+rVV10 relaxation of a slab in our DFT code (132 atoms): 107 s on 16 vCPUs (AMD EPYC).", "r²SCAN+rVV10 single point of a slab in our DFT code (132 atoms): 120 s on 16 vCPUs (AMD EPYC).", "r²SCAN+rVV10 single point of a slab in our DFT code (50 atoms): 180 s on 16 vCPUs (AMD EPYC)."]}